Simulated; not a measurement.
{"property": "nucleation of a metal on a surface: a small cluster, flat against heaped", "metal": "Al", "atoms": 3, "substrate": "monolayer MoS₂", "series": ["Al clusters on monolayer MoS₂, by the number of atoms", "Clusters of 3 atoms on monolayer MoS₂, by the metal", "Clusters of 3 Al atoms, by the substrate"], "slab": "It's one free-standing layer. Its cell has 48 atoms.", "method": "Plane-wave PAW DFT, with a dipole correction, a 2×2 k-mesh and 0.03 eV of Gaussian smearing, from which the energies are extrapolated to none. r²SCAN+rVV10 (cutoff 450 eV) chose the structures. PBEsol (420 eV) and rev-vdW-DF2 (420 eV) relaxed those again wherever they give a value, with no wider search. Each of these has its own lattice constant. In the DFT code each final energy had a search for lower electronic states with collinear spins, which doesn't try every magnetic order. There is no spin–orbit, zero-point or thermal term, and no vibrations were calculated. The free atom is in each method's lowest state, which needn't be the real atom's.", "search": "The learned potentials PET-MAD-S v1.6.0 and PET-OMat-S v1.0.0 (with D3) and a third one relaxed 370 random, grown and altered starts, and any that split or came within 4.3 Å of its periodic image was dropped. r²SCAN+rVV10 at 450 eV on a 1×1 k-mesh shifted off Γ began to relax 17 of their low structures, and went on with 8, of which 3 had the full settings. A potential also chose some of the relaxations' steps, but every structure here ends on DFT's own forces (at most 0.06 eV/Å, or 0.08 in the other relaxed methods).", "definitions": "A cluster is heaped if an atom sits on top of others, or stands over 1.2 Å above one and clearly further from the slab, so an upright one counts. Any other is called flat, and can be tilted, puckered or even three-dimensional. Either may be a saddle. One under which a bond of the slab has parted counts apart, as reacted. Reactions, alloying and defects weren't searched for. But for their difference, the energies are of the lower of flat and heaped, and a positive binding is a gain.", "known_errors": "This method missed our own marks against measurements. In r²SCAN+rVV10, dimers' binding on metals had a median error of 47% (0.09 eV; always guessing the measured median gives 34%), too strong in 6 of 14, with the right sign in 10 of 11 changes over 0.1 eV. Lone atoms' binding, nearly all on metals, had a median error of 26% (0.53 eV; always guessing the measured median gives 15%), too strong in 21 of 26, with the right sign in 48 of 62 changes over 0.1 eV. Whether the flat cluster of six is the lower gave the observed wetting in 50 of 59 pairs, and wrongly said 'wets' in 9 and 'does not wet' in 0, while guessing that metals alone are wetted gets 50. No nitride, silica or passivated face was among these. A search of twice the effort from another seed, on 25 random pairs of this sort, ended over 0.1 eV lower for 8 of 129 structures and as much higher for 1 (by at most 1.2 eV, or 11% of that one's binding against free atoms). It found 6 forms that the first hadn't, and missed 3. With a denser mesh (and a metal one layer thicker) or a wider sheet, the binding per atom of 12 clusters of four against free atoms moved by at most 0.09 eV (2%). Heaped less flat moved by at most 0.11 eV (10% of its mean size), but for one case whose new search missed the lowest heap, by 2.0 eV.", "doubts": ["Some of these results are doubtful; see the notes after them."], "energies_eV": {"heaped less flat, for the whole cluster (positive if flat is lower)": {"r²SCAN+rVV10": 0.28}, "binding per atom, against lone adatoms": {"r²SCAN+rVV10": 0.41, "PBEsol": 0.4, "rev-vdW-DF2": 0.31}, "binding of the last atom, against a lone adatom": {"r²SCAN+rVV10": 0.86, "PBEsol": 0.68, "rev-vdW-DF2": 0.6}, "energy per atom over the bulk metal": {"r²SCAN+rVV10": 1.8, "PBEsol": 1.75, "rev-vdW-DF2": 1.52}, "binding per atom, against free atoms": {"r²SCAN+rVV10": 1.94, "PBEsol": 2.06, "rev-vdW-DF2": 1.83}}, "agreement_on_the_sign": {"binding per atom, against lone adatoms": "all 3 methods agree"}, "changes_of_form": ["In PBEsol the heaped cluster became flat.", "In rev-vdW-DF2 the heaped cluster became flat.", "Of the heaped structures that r²SCAN+rVV10 followed, 3 became flat. So the one that is given may be barely stable, or a saddle."], "structures_in_r²SCAN+rVV10": {"surface_cell_ang": [[12.69, 0.0], [6.34, 10.99]], "flat": {"shape": "planar", "raised_atoms": 0, "distances_between_neighbours_ang": [2.64, 2.65, 2.71], "each_atom's_nearest_in_the_slab_ang": ["S 2.40", "S 2.42", "S 2.40"], "heights_over_the_clean_slab's_highest_atom_but_H_ang": [2.38, 2.41, 2.32], "largest_move_of_a_slab_atom_but_H_ang": 0.06, "bader_charge_e": 1.34, "atoms'_Hirshfeld_moments_muB": [0.0, 0.0, 0.4], "moment_of_the_cell_muB": 1.0, "highest_filled_and_lowest_empty_level_on_the_mesh_from_the_vacuum_eV": [-4.46, -4.17], "binding_within_the_cluster_lifted_off_and_frozen_eV": 4.09, "binding_of_that_frozen_cluster_to_the_slab_eV": 1.72, "distance_to_its_periodic_image_ang": 10.0, "atoms_from_its_middle_ang": ["Al 1.36 -0.75 0.01", "Al -0.08 1.55 0.04", "Al -1.29 -0.80 -0.05"], "nearest_slab_atoms_ang": ["S -1.74 -1.02 -2.39", "S 1.39 -1.02 -2.37", "S -0.19 1.70 -2.37"]}, "heaped": {"shape": "planar", "raised_atoms": 1, "distances_between_neighbours_ang": [2.61, 2.65, 2.66], "each_atom's_nearest_in_the_slab_ang": ["S 2.36", "S 4.21", "S 2.44, S 2.45, S 2.49"], "heights_over_the_clean_slab's_highest_atom_but_H_ang": [2.34, 3.95, 1.63], "largest_move_of_a_slab_atom_but_H_ang": 0.14, "bader_charge_e": 1.63, "atoms'_Hirshfeld_moments_muB": [0.1, 0.1, 0.1], "moment_of_the_cell_muB": 1.0, "highest_filled_and_lowest_empty_level_on_the_mesh_from_the_vacuum_eV": [-4.54, -4.19], "binding_within_the_cluster_lifted_off_and_frozen_eV": 4.12, "binding_of_that_frozen_cluster_to_the_slab_eV": 1.41, "distance_to_its_periodic_image_ang": 10.4, "atoms_from_its_middle_ang": ["Al -1.21 0.91 -0.30", "Al 0.08 -0.75 1.31", "Al 1.12 -0.15 -1.01"], "nearest_slab_atoms_ang": ["S -0.51 0.82 -2.55", "S 1.18 -2.00 -2.61", "S 2.79 0.79 -2.61", "Mo 1.17 -0.14 -4.19", "S -3.58 0.77 -2.64"]}}, "lone_adatom": {"binding_against_the_free_atom_eV": {"r²SCAN+rVV10": 1.53, "PBEsol": 1.65, "rev-vdW-DF2": 1.52}, "in_r²SCAN+rVV10": {"each_atom's_nearest_in_the_slab_ang": ["S 2.55, S 2.56, S 2.56"], "heights_over_the_clean_slab's_highest_atom_but_H_ang": [1.76], "largest_move_of_a_slab_atom_but_H_ang": 0.04, "bader_charge_e": 1.02, "atoms'_Hirshfeld_moments_muB": [0.0], "moment_of_the_cell_muB": 1.0, "work_function_eV": 3.95}}, "free_atom's_unpaired_electrons": {"r²SCAN+rVV10": 1.0, "PBEsol": 1.0, "rev-vdW-DF2": 1.0, "HSE06+D3(BJ)": 1.0}, "bulk_metal_cohesive_energy_eV": {"r²SCAN+rVV10": 3.74, "PBEsol": 3.81, "rev-vdW-DF2": 3.35}, "clean_slab_in_r²SCAN+rVV10": {"band_edges_from_the_vacuum_on_a_3x3_mesh_through_Gamma_eV": [-6.16, -4.39]}, "other_runs": "Those of the lone adatom, the clean slab and the other references are in this pair's record of two atoms, and each smaller cluster's in its own.", "notes_on_the_results": {"doubts": ["The program questioned the state or energy of the lone adatom in HSE06+D3(BJ) (changed_filling, unconfirmed_state) and the flat cluster in PBEsol (unconfirmed_state)."]}, "run_times": ["relaxations with a learned potential, and not DFT, 4 runs (51 atoms): 1 to 12 s each on one shared H100.", "search for a cluster's structures on the learned potential PET-MAD-S v1.6.0 (51 atoms): 154 s on 8 vCPUs (Intel Xeon).", "search for a cluster's structures on the learned potential PET-OMat-S v1.0.0 (51 atoms): 102 s on 8 vCPUs (Intel Xeon).", "r²SCAN+rVV10 points of a first look at a cluster, in the DFT code, 7 runs (51 atoms): 83 to 191 s each on 8 vCPUs (AMD EPYC, Intel Xeon).", "r²SCAN+rVV10 points of a first look at a cluster (first steps chosen on PET-MAD-S v1.6.0, corrected to them), in the DFT code, 5 runs (51 atoms): 67 to 171 s each on 8 vCPUs (AMD EPYC, Intel Xeon).", "r²SCAN+rVV10 points of a first look at a cluster (first steps chosen on PET-OMat-S v1.0.0, corrected to them), in the DFT code, 5 runs (51 atoms): 81 to 243 s each on 8 vCPUs (AMD EPYC, Intel Xeon).", "r²SCAN+rVV10 points that relax a cluster, in the DFT code, 3 runs (51 atoms): 208 to 382 s each on 8 vCPUs (AMD EPYC, Intel Xeon).", "r²SCAN+rVV10 points that relax a cluster (first steps chosen on PET-MAD-S v1.6.0, corrected to them), in the DFT code, 3 runs (51 atoms): 112 to 656 s each on 8 vCPUs (AMD EPYC, Intel Xeon).", "r²SCAN+rVV10 points that relax a cluster (first steps chosen on PET-OMat-S v1.0.0, corrected to them), in the DFT code, 2 runs (51 atoms): 152 to 370 s each on 8 vCPUs (Intel Xeon).", "r²SCAN+rVV10 points that relax a cluster, with the search for lower states, in the DFT code, 2 runs (51 atoms): 163 to 349 s each on 16 vCPUs (AMD EPYC).", "r²SCAN+rVV10 points that relax a cluster, with the search for lower states (first steps chosen on PET-OMat-S v1.0.0, corrected to them), in the DFT code (51 atoms): 774 s on 16 vCPUs (AMD EPYC).", "PBEsol points that relax a cluster, with the search for lower states, in the DFT code, 2 runs (51 atoms): 242 to 324 s each on 16 vCPUs (AMD EPYC, Intel Xeon).", "rev-vdW-DF2 points that relax a cluster, with the search for lower states, in the DFT code, 2 runs (51 atoms): 184 to 565 s each on 16 vCPUs (AMD EPYC).", "r²SCAN+rVV10 single points of a cluster lifted off its slab, with the search for lower states, in the DFT code, 2 runs (3 atoms): 139 to 142 s each on 8 vCPUs (AMD EPYC 9755, Intel Xeon)."]}